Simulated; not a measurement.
{"formula": "Pd4Sb", "space_group": "P-1", "property": "Bader charges", "method": {"name": "r²SCAN, with Bader's analysis of the density", "program": "our DFT code", "known_error": "In our tests on over 100 crystals, our DFT code's and VASP's mean charges of an element differed by 0.01 e in the median, and by about 0.3 e at most, in perchlorates, where our DFT code's match a calculation with all the electrons."}, "notes": ["Sites are numbered by element in the order of the structure's list, and are given only where an element's atoms differ by 0.05 e or more.", "A Bader charge is not an oxidation state: in a salt it's usually smaller, and in an alloy it also counts how the atoms share the space.", "Our own script averages the atoms' charges, and gives any maximum of the density on a bond between two like atoms of a non-metal or metalloid to those atoms.", "Electrons between the atoms, as in an electride, count as an atom's unless the density has a maximum there.", "The values leave out spin–orbit coupling."], "structure": {"cell": {"a": 4.827, "b": 4.903, "c": 7.47, "alpha": 80.69, "beta": 74.04, "gamma": 72.23}, "sites": [["Pd", "2i", 0.0302, 0.2566, 0.3887], ["Pd", "2i", 0.2107, 0.2096, 0.9942], ["Pd", "2i", 0.4001, 0.6938, 0.8185], ["Pd", "2i", 0.4475, 0.2359, 0.5971], ["Sb", "2i", 0.1391, 0.7591, 0.2298]], "relaxed_in": "r²SCAN", "starting_structure": "a guess, made by putting other elements into another crystal's structure, and relaxing or resizing it with learned potentials"}, "values": {"mean_charges_e": {"Pd": -0.17, "Sb": 0.7}, "charges_of_unlike_sites_e": {"Pd1": -0.2, "Pd2": -0.19, "Pd3": -0.16, "Pd4": -0.15}, "mean_basin_volumes_Å3": {"Pd": 16.0, "Sb": 16.5}}, "ground_state": {"method": "r²SCAN", "program": "our DFT code", "energy_above_hull_meV_per_atom": 6, "magnetic_order": "none"}, "run_times": {"this_property": ["Our DFT code, r²SCAN single point with Bader charges (10 atoms, 540 k-points): 28 s on 16 vCPUs (AMD EPYC)."]}}